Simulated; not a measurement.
{"series": "Reactions of Pt(MeCp)(CH3)3 in the gas: insertion at Pt–CH3", "what_changes": "the other molecule", "about": "These values are gathered from the members' own records, and the series may have further members that aren't given here. A pair of members is compared in the methods that have both. The methods disagree on it if two put it in opposite orders, each by more than any stated margin, and it's otherwise too close to tell if one is within that margin. Signs are counted likewise. A percentage is null where the mean size is within the margin. Agreement between methods doesn't show that they're right.", "quantities": [{"quantity": "the reaction's enthalpy at 298 K, in kJ/mol", "methods_and_checks": ["Single points in def2-TZVPD in PySCF, on ωB97X-D3(BJ) structures (or in a few cases ωB97X-V's) that the learned potential OrbMol-v2 proposed, with harmonic thermal terms. Each is one reaction of free molecules in the gas, which was listed by rule, and the pair may react faster in another way. Against measurements on small molecules, ωB97M-V missed three of our five marks. Its reaction enthalpies are off by 7 kJ/mol on average (8%) in 27 cases with no transition metal, which passed, and by 20 (24%) in 14 with one, which missed. Its 16 rates of abstraction are off threefold on average, which passed. Its 12 other rates are off twentyfold, and their changes between like cases by 106%, which missed. The worst are its only two of transition metals: Ti(NMe2)4 with NH3 is ten million times too slow, for no known reason, and Fe(CO)4 with H2, which changes spin, 20,000 times too fast. Its 20 activation energies are off by 7 kJ/mol (42%), which missed. In that order CCSD(T), which lacks that Ti case, is off by 6%, 16%, elevenfold, eightfold and 21%. Four more cases have no calculated rate. Nearly all the rates are of silanes and germanes, and none is of Mo, W, Ru, Rh or Ir, nor of an exchange between centres, a silylation, an addition to an oxo or a transfer of O."], "members": [{"member": "Pt(MeCp)(CH3)3 + GeH2 → Pt(GeH2CH3)(MeCp)(CH3)2 (MeCp is methylcyclopentadienyl, C6H7)", "note": "Its own record has doubts.", "ωB97M-V": -260.8, "PW6B95-D3(BJ)": -262.4, "PBE0-D3(BJ)": -275.8, "r²SCAN-D4": -274.7}, {"member": "Pt(MeCp)(CH3)3 + SiCl2 → Pt(SiCl2CH3)(MeCp)(CH3)2 (MeCp is methylcyclopentadienyl, C6H7)", "note": "Its own record has doubts.", "ωB97M-V": -294.7, "PW6B95-D3(BJ)": -294.8, "PBE0-D3(BJ)": -309.4, "r²SCAN-D4": -306.0}, {"member": "Pt(MeCp)(CH3)3 + SiF2 → Pt(SiF2CH3)(MeCp)(CH3)2 (MeCp is methylcyclopentadienyl, C6H7)", "note": "Its own record has doubts.", "ωB97M-V": -279.5, "PW6B95-D3(BJ)": -284.0, "PBE0-D3(BJ)": -297.8, "r²SCAN-D4": -304.3}, {"member": "Pt(MeCp)(CH3)3 + SiH2 → Pt(SiH2CH3)(MeCp)(CH3)2 (MeCp is methylcyclopentadienyl, C6H7)", "note": "Its own record has doubts.", "ωB97M-V": -347.2, "PW6B95-D3(BJ)": -353.6, "PBE0-D3(BJ)": -363.4, "r²SCAN-D4": -364.9}, {"member": "Pt(MeCp)(CH3)3 + SiHCl → Pt(SiHClCH3)(MeCp)(CH3)2 (MeCp is methylcyclopentadienyl, C6H7)", "note": "Its own record has doubts.", "ωB97M-V": -332.4, "PW6B95-D3(BJ)": -334.0, "PBE0-D3(BJ)": -347.5, "r²SCAN-D4": -347.3}], "agreement": {"margin": 4.0, "all methods": {"on_each_member's_sign": {"agree": 5, "disagree": 0}, "on_each_pair's_order": {"agree": 9, "disagree": 0, "too_close_to_tell": 1}}, "PW6B95-D3(BJ) against ωB97M-V": {"on_each_member's_sign": {"agree": 5, "disagree": 0}, "on_each_pair's_order": {"agree": 10, "disagree": 0}, "mean_difference": -2.84, "mean_absolute_difference_as_percent_of_the_mean_size": 0.9, "mean_absolute_difference_in_changes_between_members_as_percent_of_their_mean_size": 6.9}, "PBE0-D3(BJ) against ωB97M-V": {"on_each_member's_sign": {"agree": 5, "disagree": 0}, "on_each_pair's_order": {"agree": 10, "disagree": 0}, "mean_difference": -15.9, "mean_absolute_difference_as_percent_of_the_mean_size": 5.2, "mean_absolute_difference_in_changes_between_members_as_percent_of_their_mean_size": 3.7}, "r²SCAN-D4 against ωB97M-V": {"on_each_member's_sign": {"agree": 5, "disagree": 0}, "on_each_pair's_order": {"agree": 9, "disagree": 0, "too_close_to_tell": 1}, "mean_difference": -16.5, "mean_absolute_difference_as_percent_of_the_mean_size": 5.5, "mean_absolute_difference_in_changes_between_members_as_percent_of_their_mean_size": 13.6}}}, {"quantity": "the enthalpy of the fastest path's highest saddle over the free reactants at 298 K, in kJ/mol", "methods_and_checks": ["Single points in def2-TZVPD in PySCF, on ωB97X-D3(BJ) structures (or in a few cases ωB97X-V's) that the learned potential OrbMol-v2 proposed, with harmonic thermal terms. Each is one reaction of free molecules in the gas, which was listed by rule, and the pair may react faster in another way. Against measurements on small molecules, ωB97M-V missed three of our five marks. Its reaction enthalpies are off by 7 kJ/mol on average (8%) in 27 cases with no transition metal, which passed, and by 20 (24%) in 14 with one, which missed. Its 16 rates of abstraction are off threefold on average, which passed. Its 12 other rates are off twentyfold, and their changes between like cases by 106%, which missed. The worst are its only two of transition metals: Ti(NMe2)4 with NH3 is ten million times too slow, for no known reason, and Fe(CO)4 with H2, which changes spin, 20,000 times too fast. Its 20 activation energies are off by 7 kJ/mol (42%), which missed. In that order CCSD(T), which lacks that Ti case, is off by 6%, 16%, elevenfold, eightfold and 21%. Four more cases have no calculated rate. Nearly all the rates are of silanes and germanes, and none is of Mo, W, Ru, Rh or Ir, nor of an exchange between centres, a silylation, an addition to an oxo or a transfer of O."], "members": [{"member": "Pt(MeCp)(CH3)3 + GeH2 → Pt(GeH2CH3)(MeCp)(CH3)2 (MeCp is methylcyclopentadienyl, C6H7)", "note": "Its own record has doubts.", "ωB97M-V": -3.7, "PW6B95-D3(BJ)": -15.9, "PBE0-D3(BJ)": -35.1, "r²SCAN-D4": -50.0}, {"member": "Pt(MeCp)(CH3)3 + SiCl2 → Pt(SiCl2CH3)(MeCp)(CH3)2 (MeCp is methylcyclopentadienyl, C6H7)", "note": "Its own record has doubts.", "ωB97M-V": 103.5, "PBE0-D3(BJ)": 72.8, "r²SCAN-D4": 64.6}, {"member": "Pt(MeCp)(CH3)3 + SiF2 → Pt(SiF2CH3)(MeCp)(CH3)2 (MeCp is methylcyclopentadienyl, C6H7)", "note": "Its own record has doubts.", "ωB97M-V": 118.7, "PBE0-D3(BJ)": 88.3, "r²SCAN-D4": 70.1}, {"member": "Pt(MeCp)(CH3)3 + SiH2 → Pt(SiH2CH3)(MeCp)(CH3)2 (MeCp is methylcyclopentadienyl, C6H7)", "note": "Its own record has doubts.", "ωB97M-V": 11.1, "PW6B95-D3(BJ)": -13.5, "PBE0-D3(BJ)": -18.0, "r²SCAN-D4": -29.0}, {"member": "Pt(MeCp)(CH3)3 + SiHCl → Pt(SiHClCH3)(MeCp)(CH3)2 (MeCp is methylcyclopentadienyl, C6H7)", "note": "Its own record has doubts.", "ωB97M-V": 17.4, "PW6B95-D3(BJ)": -7.7, "PBE0-D3(BJ)": -13.1, "r²SCAN-D4": -23.3}], "agreement": {"margin": 4.0, "all methods": {"on_each_member's_sign": {"agree": 2, "disagree": 2, "too_close_to_tell": 1}, "on_each_pair's_order": {"agree": 9, "disagree": 0, "too_close_to_tell": 1}}, "PBE0-D3(BJ) against ωB97M-V": {"on_each_member's_sign": {"agree": 2, "disagree": 2, "too_close_to_tell": 1}, "on_each_pair's_order": {"agree": 10, "disagree": 0}, "mean_difference": -30.4, "mean_absolute_difference_as_percent_of_the_mean_size": 59.8, "mean_absolute_difference_in_changes_between_members_as_percent_of_their_mean_size": 1.5}, "r²SCAN-D4 against ωB97M-V": {"on_each_member's_sign": {"agree": 2, "disagree": 2, "too_close_to_tell": 1}, "on_each_pair's_order": {"agree": 10, "disagree": 0}, "mean_difference": -42.9, "mean_absolute_difference_as_percent_of_the_mean_size": 84.4, "mean_absolute_difference_in_changes_between_members_as_percent_of_their_mean_size": 7.6}, "PW6B95-D3(BJ) against ωB97M-V": {"on_each_member's_sign": {"agree": 0, "disagree": 2, "too_close_to_tell": 1}, "on_each_pair's_order": {"agree": 2, "disagree": 0, "too_close_to_tell": 1}, "mean_difference": -20.6, "mean_absolute_difference_as_percent_of_the_mean_size": 192.2, "mean_absolute_difference_in_changes_between_members_as_percent_of_their_mean_size": 61.1}}}]}